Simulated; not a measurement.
{"formula": "KTlSeO3", "space_group": "P-3m1", "property": "orbital make-up of the electronic states", "method": {"name": "r²SCAN, with Löwdin's projections of the states", "program": "our DFT code", "known_error": "In our tests on 61 crystals, our DFT code and VASP agreed within 0.05 eV on a centre and 1 point on a share nine times in ten, but another choice of orbitals often changes a share by 10 to 60% of itself, and typically moves a centre by 0.1 eV, or by 0.3 for an early metal's d and 0.7 for a metal's p."}, "notes": ["Our DFT code projects the states on free atoms' orbitals, made orthogonal by Löwdin's method, and our own script averages over energy, so counts and shares are approximate.", "A shell's centre is the mean energy of the middle 80% of its filled states, over all its element's atoms, and its marks are the means around their 10% and 90% points. Its count includes its share of the bonds, so a formally empty shell has one too.", "What a shell has below the lowest energy that is counted, as in the 2s bands of N, O and F, is left out, so its count can be short.", "Energies are from the valence-band top, and states are counted down to −12 eV, or −17 for K 3p and Tl 6s. A shell may have gaps between its marks, so its centre is a mean and needn't be a level. Weight in a distant band can pull a mark far out, and the centre too.", "The shares of the highest filled and the lowest empty state are means over any states that are degenerate with them. Those within 0.3 eV can differ, since a flatter band nearby can outweigh that state.", "The rest of the states lies in shells that aren't named, such as most elements' outer s, or in no orbital, as between the atoms. Most metals' empty p shells aren't projected on, so their neighbours' counts and shares take in part of that weight.", "These states are calculated without spin–orbit coupling, which would split Se 4p and Tl 6p.", "The remaining notes are on the crystal's structure and ground state.", "The gap in r²SCAN is typically 20 to 30% too narrow, by our tests.", "With spin–orbit coupling a gap in r²SCAN is usually too narrow, so it needn't be nearer the real one than the gap without."], "values": {"filled_shells": {"K 3p": {"electrons_per_atom": 6.0, "centre_eV": -11.93, "lower_mark_eV": -12.1, "upper_mark_eV": -11.5}, "Tl 6s": {"electrons_per_atom": 1.9, "centre_eV": -3.58, "lower_mark_eV": -5.3, "upper_mark_eV": -0.9}, "Tl 6p": {"electrons_per_atom": 0.6, "centre_eV": -2.34, "lower_mark_eV": -5.9, "upper_mark_eV": -0.6}, "Se 4p": {"electrons_per_atom": 2.2, "centre_eV": -4.87, "lower_mark_eV": -6.3, "upper_mark_eV": -1.7}, "O 2p": {"electrons_per_atom": 4.9, "centre_eV": -2.46, "lower_mark_eV": -5.5, "upper_mark_eV": -0.8}}, "shares_within_0.3_eV_of_the_valence_band_top_percent": {"O 2p": 65, "Tl 6s": 13, "Se 4p": 10, "Tl 6p": 3, "the rest": 10}, "shares_within_0.3_eV_of_the_conduction_band_bottom_percent": {"Tl 6p": 51, "Se 4p": 13, "O 2p": 10, "Tl 6s": 1, "the rest": 25}, "shares_of_the_highest_filled_state_percent": {"O 2p": 66, "Tl 6s": 13, "Se 4p": 10, "Tl 6p": 1, "the rest": 10}, "shares_of_the_lowest_empty_state_percent": {"Tl 6p": 57, "Se 4p": 11, "O 2p": 5, "Tl 6s": 1, "the rest": 25}}, "structure": {"cell": {"a": 6.178, "c": 7.095}, "sites": [["K", "1a", 0, 0, 0], ["K", "1b", 0, 0, 0.5], ["Tl", "2d", "1/3", "2/3", 0.1437], ["Se", "2d", "1/3", "2/3", 0.6643], ["O", "6i", 0.1904, 0.8096, 0.7674]], "relaxed_in": "r²SCAN", "starting_structure": "a guess, made by putting other elements into another crystal's structure, and relaxing or resizing it with learned potentials"}, "ground_state": {"method": "r²SCAN", "program": "our DFT code", "energy_above_hull_meV_per_atom": 6, "magnetic_order": "none"}, "notes_on_the_results": {"notes": ["The highest energy at which K 3p holds most of the states is −11.63 eV, and the next band begins 1.00 eV above that."]}, "run_times": {"this_property": ["Our DFT code, r²SCAN single point with density of states (12 atoms, 100 k-points, 968-point k-mesh for the density of states): 26 s on 16 vCPUs (Intel Xeon)."]}}